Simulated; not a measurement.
{"series": "Selective deposition: MoCl₅ [molybdenum pentachloride] on a layer of each inhibitor on amorphous Ta₂O₅ with 4.7 OH per nm²", "what_changes": "the inhibitor", "about": "These values are gathered from the members' own records, and the series may have further members that aren't given here. A pair of members is compared in the methods that have both. The methods disagree on it if two put it in opposite orders, each by more than any stated margin, and it's otherwise too close to tell if one is within that margin. Signs are counted likewise. A percentage is null where the mean size is within the margin. Agreement between methods doesn't show that they're right.", "quantities": [{"quantity": "the whole precursor's adsorption energy on the full layer, in eV", "methods_and_checks": ["Plane-wave PAW DFT on slabs in the DFT code. Learned potentials proposed the structures, r²SCAN+rVV10 converged them, and any other method is a single point on those. Energies have no zero-point terms. Each member has the fastest of its searched reactions, by transition-state theory at 250 °C and 10 Pa, so the sort can change along the series. A product can fall back until its by-product leaves, or until a further step uses it up, which is assumed to take a second. An H atom that splits off an arriving molecule on a metal is assumed not to return. The layer is one packing in a small periodic cell, on an ideal slab, and a missing molecule repeats in every cell. A real layer has a range of gaps, and boundaries and dirt, and can spread aside to make room. A co-reactant can also change it, as by hydrolysing a silane's remaining ligands. So these numbers don't say whether a real film grows. No barrier in a layer has been checked against a measurement. Forty cases on layers were searched again, from another seed and with twice the effort. In r²SCAN+rVV10, 76 bound states moved by 0.06 eV on average (5% of the binding), and three were lower by 0.2 to 0.9 eV. 126 reactions' tops moved by 0.15 eV (13% of their mean distance from the gas's level): 12 were lower by 0.2 to 1.3 eV, and 14 higher by 0.2 to 1.0. So the fastest rate at 250 °C moved over a hundredfold on 17 of 75 faces. Both searches share their potentials and their rules for sites, and can miss the same path. These are calculated steps on ideal slabs, and no forecast of whether or where a film grows, even where the methods agree. A rule that we built on such steps called 22 of 50 published cases of selective deposition rightly (44%), where always saying “no selectivity” gets 25."], "members": [{"member": "BuPO₃H₂ [butylphosphonic acid]", "r²SCAN+rVV10": -0.62, "rev-vdW-DF2": -0.54, "optB88-vdW": -0.81, "HSE06-D3(BJ)": -0.71}, {"member": "BuSH [butanethiol]", "r²SCAN+rVV10": -1.4, "rev-vdW-DF2": -1.25, "optB88-vdW": -1.5, "HSE06-D3(BJ)": -1.5}, {"member": "EtOH [ethanol]", "note": "It binds more strongly beyond a barrier to its entry.", "r²SCAN+rVV10": -0.56, "rev-vdW-DF2": -0.47, "optB88-vdW": -0.7, "HSE06-D3(BJ)": -0.66}, {"member": "Hacac [acetylacetone (enol)]", "r²SCAN+rVV10": -1.09, "rev-vdW-DF2": -0.86, "optB88-vdW": -1.17, "HSE06-D3(BJ)": -1.11}, {"member": "Si(nPr)(OMe)₃ [trimethoxy(propyl)silane]", "r²SCAN+rVV10": -1.19, "rev-vdW-DF2": -1.01, "optB88-vdW": -1.29, "HSE06-D3(BJ)": -1.3}, {"member": "SiMe₂(NMe₂)₂ [bis(dimethylamino)dimethylsilane]", "note": "It's held by a transfer of charge, with no bond, and so this depends on its coverage.", "r²SCAN+rVV10": -0.81, "rev-vdW-DF2": -0.73, "optB88-vdW": -0.93, "HSE06-D3(BJ)": -0.68}, {"member": "SiMe₃(NMe₂) [(dimethylamino)trimethylsilane]", "r²SCAN+rVV10": -0.52, "rev-vdW-DF2": -0.49, "optB88-vdW": -0.71, "HSE06-D3(BJ)": -0.66}, {"member": "aniline", "note": "It's held by a transfer of charge, with no bond, and so this depends on its coverage.", "r²SCAN+rVV10": -0.93, "rev-vdW-DF2": -0.69, "optB88-vdW": -0.96, "HSE06-D3(BJ)": -1.01}, {"member": "hexyne [3-hexyne]", "note": "It's held by a transfer of charge, with no bond, and so this depends on its coverage.", "r²SCAN+rVV10": -1.01, "rev-vdW-DF2": -0.73, "optB88-vdW": -1.04, "HSE06-D3(BJ)": -1.01}]}, {"quantity": "the energy of the fastest reaction's top on the full layer, from the reactants, in eV"}, {"quantity": "the whole precursor's adsorption energy on the layer with one molecule missing, in eV", "methods_and_checks": ["Plane-wave PAW DFT on slabs in the DFT code. Learned potentials proposed the structures, r²SCAN+rVV10 converged them, and any other method is a single point on those. Energies have no zero-point terms. Each member has the fastest of its searched reactions, by transition-state theory at 250 °C and 10 Pa, so the sort can change along the series. A product can fall back until its by-product leaves, or until a further step uses it up, which is assumed to take a second. An H atom that splits off an arriving molecule on a metal is assumed not to return. The layer is one packing in a small periodic cell, on an ideal slab, and a missing molecule repeats in every cell. A real layer has a range of gaps, and boundaries and dirt, and can spread aside to make room. A co-reactant can also change it, as by hydrolysing a silane's remaining ligands. So these numbers don't say whether a real film grows. No barrier in a layer has been checked against a measurement. Forty cases on layers were searched again, from another seed and with twice the effort. In r²SCAN+rVV10, 76 bound states moved by 0.06 eV on average (5% of the binding), and three were lower by 0.2 to 0.9 eV. 126 reactions' tops moved by 0.15 eV (13% of their mean distance from the gas's level): 12 were lower by 0.2 to 1.3 eV, and 14 higher by 0.2 to 1.0. So the fastest rate at 250 °C moved over a hundredfold on 17 of 75 faces. Both searches share their potentials and their rules for sites, and can miss the same path. These are calculated steps on ideal slabs, and no forecast of whether or where a film grows, even where the methods agree. A rule that we built on such steps called 22 of 50 published cases of selective deposition rightly (44%), where always saying “no selectivity” gets 25."], "members": [{"member": "BuPO₃H₂ [butylphosphonic acid]", "r²SCAN+rVV10": -1.28, "rev-vdW-DF2": -0.94, "optB88-vdW": -1.29, "HSE06-D3(BJ)": -1.31}, {"member": "BuSH [butanethiol]", "r²SCAN+rVV10": -1.5, "rev-vdW-DF2": -1.38, "optB88-vdW": -1.61, "HSE06-D3(BJ)": -1.61}, {"member": "EtOH [ethanol]", "note": "It binds more strongly beyond a barrier to its entry.", "r²SCAN+rVV10": -1.17, "rev-vdW-DF2": -0.95, "optB88-vdW": -1.21, "HSE06-D3(BJ)": -1.27}, {"member": "Hacac [acetylacetone (enol)]", "rev-vdW-DF2": -1.24, "optB88-vdW": -1.54, "HSE06-D3(BJ)": -1.55}, {"member": "Si(nPr)(OMe)₃ [trimethoxy(propyl)silane]", "r²SCAN+rVV10": -1.4, "rev-vdW-DF2": -1.22, "HSE06-D3(BJ)": -1.54}, {"member": "SiMe₂(NMe₂)₂ [bis(dimethylamino)dimethylsilane]", "note": "It's held by a transfer of charge, with no bond, and so this depends on its coverage.", "r²SCAN+rVV10": -1.01, "rev-vdW-DF2": -0.85, "optB88-vdW": -1.08, "HSE06-D3(BJ)": -0.95}, {"member": "SiMe₃(NMe₂) [(dimethylamino)trimethylsilane]", "r²SCAN+rVV10": -0.52, "rev-vdW-DF2": -0.45, "optB88-vdW": -0.68, "HSE06-D3(BJ)": -0.68}, {"member": "aniline", "note": "It's held by a transfer of charge, with no bond, and so this depends on its coverage.", "r²SCAN+rVV10": -1.09, "rev-vdW-DF2": -0.83, "optB88-vdW": -1.1, "HSE06-D3(BJ)": -1.3}, {"member": "hexyne [3-hexyne]", "r²SCAN+rVV10": -1.9, "rev-vdW-DF2": -1.4, "optB88-vdW": -1.75, "HSE06-D3(BJ)": -2.13}]}, {"quantity": "the energy of the fastest reaction's top on the layer with one molecule missing, from the reactants, in eV"}]}